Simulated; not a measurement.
{"title": "A molecule parts over two of the surface's atoms (the etchant: HF; the proton's relay: none; the surface: θ-TaN(0001), with a full layer of NH in the places of the next N; the earlier steps: 1 × HF on one N; the atoms to which its halves are drawn: Ta and NH₂)", "sort": "a molecule parts over two of the surface's atoms", "series": [{"series": "A molecule parts over two of the surface's atoms (the etchant: HF; the proton's relay: none; the earlier steps: 1 × HF on one anion; the atoms to which its halves are drawn: a cation and NH₂)", "what_changes": "the surface and its site", "here": "θ-TaN(0001), with a full layer of NH in the places of the next N; Ta and NH₂"}, {"series": "A molecule parts over two of the surface's atoms (the etchant: HX; the proton's relay: none; the surface: θ-TaN(0001), with a full layer of NH in the places of the next N; the earlier steps: 1 × HX on one N; the atoms to which its halves are drawn: Ta and NH₂)", "what_changes": "the halogen X", "here": "F"}], "method": "The structures were to be converged with r²SCAN+rVV10 on a slab, in the DFT code, after any search for them with a learned potential.", "no_result": "The potential found no product of an earlier step that holds together. ", "run_times": ["search for the lowest product with the learned potential PET-MAD and D3(BJ) (110 atoms): 299 s on 16 vCPUs (AMD EPYC)."]}